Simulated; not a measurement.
{"formula": "Ba2Zr6O13", "space_group": "C2/m", "property": "Bader charges", "method": {"name": "r²SCAN, with Bader's analysis of the density", "program": "our DFT code", "known_error": "In our tests on over 100 crystals, our DFT code's and VASP's mean charges of an element differed by 0.01 e in the median, and by about 0.3 e at most, in perchlorates, where our DFT code's match a calculation with all the electrons."}, "notes": ["Sites are numbered by element in the order of the structure's list, and are given only where an element's atoms differ by 0.05 e or more.", "A Bader charge is not an oxidation state: in a salt it's usually smaller, and in an alloy it also counts how the atoms share the space.", "Our own script averages the atoms' charges, and gives any maximum of the density on a bond between two like atoms of a non-metal or metalloid to those atoms.", "Electrons between the atoms, as in an electride, count as an atom's unless the density has a maximum there."], "structure": {"cell": {"a": 15.764, "b": 4.173, "c": 9.804, "beta": 96.97}, "sites": [["Ba", "4i", 0.4516, 0, 0.2163], ["Zr", "4i", 0.1207, 0, 0.1038], ["Zr", "4i", 0.1647, 0, 0.447], ["Zr", "4i", 0.2468, 0, 0.777], ["O", "2a", 0, 0, 0], ["O", "4i", 0.066, 0, 0.3022], ["O", "4i", 0.1286, 0, 0.6307], ["O", "4i", 0.169, 0, 0.9194], ["O", "4i", 0.2394, 0, 0.2571], ["O", "4i", 0.2999, 0, 0.5672], ["O", "4i", 0.3804, 0, 0.8783]], "relaxed_in": "r²SCAN", "starting_structure": "a guess, made by putting other elements into another crystal's structure, and relaxing or resizing it with learned potentials"}, "values": {"mean_charges_e": {"Ba": 1.64, "Zr": 2.45, "O": -1.38}, "charges_of_unlike_sites_e": {"Zr1": 2.42, "Zr2": 2.59, "Zr3": 2.34, "O1": -1.38, "O2": -1.37, "O3": -1.35, "O4": -1.35, "O5": -1.42, "O6": -1.41, "O7": -1.41}, "mean_basin_volumes_Å3": {"Ba": 25.6, "Zr": 11.0, "O": 15.4}}, "ground_state": {"method": "r²SCAN", "program": "our DFT code", "energy_above_hull_meV_per_atom": 128, "magnetic_order": "none"}, "notes_on_the_results": {"notes": ["The remaining notes are on the crystal's structure and ground state.", "The ground state's Fermi level lies about 1.2 eV above a gap of about 3.5 eV, with 2 electrons between them for every 21 atoms."]}, "run_times": {"this_property": ["Our DFT code, r²SCAN single point with Bader charges (21 atoms, 375 k-points): 25 s on 16 vCPUs (AMD EPYC)."]}}